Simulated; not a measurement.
{"material": "Fm-3m La(110) on Immm Sr₂PdO₃(001)", "family": "metals on semiconductors and insulators", "design": {"substrate": "Sr2PdO3", "film": "La Fm-3m", "fit": 1}, "method": "One abrupt interface between two stoichiometric slabs in vacuum, at 0 K, with the film strained to the substrate. Each crystal was relaxed beforehand in r²SCAN+rVV10 in VASP. The learned potential PET-MAD ranked its faces and endings, and with D3 chose the arrangement, and but for a ferromagnet set the film's thinning and inner displacements and each slab's far face, which DFT holds as they are. r²SCAN+rVV10 in our DFT code (PAW, 480 eV, dipole correction) relaxed up to 6 Å on each side of the interface, and the same atoms of each slab alone, for up to three pairs of endings. The values are those of the pair with the highest work of separation less what its two cuts cost in the potential. Band edges are those of the unstrained bulk crystals in HSE06, plus any spin–orbit shift from r²SCAN in VASP, lined up by the atoms' potentials in each slab's middle, and followed to the interface along any field there.", "check_against_measurements": {"summary": "The barriers were compared with published measurements on 249 pairs, whatever face was measured and with a pair's two barriers related by its measured gap, and were 0.45 eV off for electrons and 0.53 for holes (root mean square), with the largest misses on wide gaps. Their differences between two substrates under one metal beat predicting none, though for electrons only narrowly without the gaps of over 5 eV, but those between two metals on one substrate didn't: they were 0.44 eV off against 0.38, though 70% of those measured at 0.2 eV or more had the right sign. The works were compared with those of 62 pairs, mostly from liquid drops on ceramics or glass and then raised by 28% (the median by which the solid metals' calculated surface energies exceed their liquids' measured surface tensions), and were 0.76 J/m² too high on average, most of all on nitrides, SiC and diamond, and their differences were worse than predicting none (1.04 against 0.54 J/m²). The dipole is unchecked. Where two metals' barriers were calculated to differ by 0.65 eV or more, the measured difference was typically a third of that, so a ranking of metals is the calculation's, and may not hold in real contacts. The 25 electron barriers that were calculated at 0.6 eV or less, with 1.5 eV or more for holes, were 0.5 eV too low on average. About a fifth of the library was added after this comparison: most of its magnets, ordered alloys and semimetals, every crystal of over 24 atoms, and those with Pr, Nd or a noble gas. Eleven electron barriers with those metals, seven of them Cr's, were then 0.77 eV off, or 0.43 without Cr on BN, which was 2.2 eV too low. Three more were stopped unfinished.", "properties": {"electron barrier": {"bar": "missed, with an error in a change of substrate of 0.63 eV, against a bar of 0.40 and 1.31 for predicting no change", "least_change_taken_as_resolved": "0.65 eV"}, "hole barrier": {"bar": "missed, with an error in a change of substrate of 0.80 eV, against a bar of 0.40 and 1.71 for predicting no change", "least_change_taken_as_resolved": "0.8 eV"}}, "failed": {"a barrier's change between two metals on one substrate": "an error of 0.44 eV, against a bar of 0.40 and 0.38 for predicting no change", "work of separation": "an error in a change of 1.04 J/m², against a bar of 0.45 and 0.54 for predicting no change"}}, "known_limit": "Against measurements of liquid metals on crystals with a gap, this method's works of separation did worse than predicting no change. They are those of ideal, clean faces, and can be many times the measured ones, above all on diamond, SiC and nitrides. Our DFT code often warns that a k-mesh, which is shifted off Γ, lacks the crystal's symmetry. For 107 bulk crystals with that warning, the HSE06 gaps were within 0.1 eV of VASP's. Its effect on the slabs is untested.", "warnings": ["Nothing tests whether the two crystals would react, or whether this interface could be grown. Other faces, endings or oxygen contents can give very different values."], "caution": "Some of these results are doubtful; see the notes after them.", "substrate": {"formula": "Sr2PdO3", "space_group": "Immm", "lattice_lengths_A": [3.518, 3.992, 12.779], "face": "(001)", "cells_in_the_ending": 1, "outer_planes_before_relaxing": "SrO, PdO at 2.0 Å", "hse06_gap_eV": 2.03, "spin_orbit_coupling_included": true, "bare_ionisation_energy_eV": 3.9, "bare_electron_affinity_eV": 1.87}, "film": {"formula": "La", "space_group": "Fm-3m", "lattice_lengths_A": [5.255, 5.255, 5.255], "face": "(110)", "cells_in_the_ending": 1, "outer_planes_before_relaxing": "La, La at 1.9 Å", "bare_work_function_eV": 2.91}, "fit": "5 cells of La(110) on 7 of Sr₂PdO₃(001), with [001] along [110], in 98.3 Å² and 203 atoms; the film is strained by +1.6% and −0.9% in the plane and −0.7% along its normal", "values": {"electron_barrier_eV": 0.35, "hole_barrier_eV": 1.68, "work_of_separation_J_per_m2": 1.61, "shortest_distance_across_A": 2.23, "interface_dipole_eV": 0.69}, "standard_errors": {"electron_barrier_eV": 0.2, "hole_barrier_eV": 0.2}, "definitions": {"electron_barrier_eV": "The substrate's conduction edge less the Fermi level.", "hole_barrier_eV": "The Fermi level less the substrate's valence edge.", "work_of_separation_J_per_m2": "The energy to part the interface into two relaxed slabs, with the film still strained.", "shortest_distance_across_A": "The shortest distance between an atom of the substrate and one of the film.", "interface_dipole_eV": "How far joining raises the film's levels against the substrate's, from where a common vacuum level puts them.", "standard_errors": "Rough allowances for tied endings, a field in a slab or charge in r²SCAN's bands. They aren't statistical, and leave out the method's own error."}, "search": ["the learned potential PET-MAD, with D3's dispersion, relaxed 32 placings, and has a work of separation of 1.70 J/m² for this one", "Sr₂PdO₃ ends, before relaxing and in one cell of its face, in SrO, PdO at 2.0 Å"], "other_endings": [], "bonding": "shortest distance across 2.23 Å (La–O, the film's atom first); contacts within 1.17 times their covalent radii and 0.7 Å of both atoms' shortest: La–O 7.1 per nm² at 2.23–2.26 Å", "structure": {"cell_A": [[3.518, 3.992, 0.0], [-14.073, 11.977, 0.0], [0.0, 0.0, 50.4]], "symbols": "O Sr Pd O Sr O O Sr Pd O Sr O O Sr Pd O Sr O O Sr Pd O Sr O O Sr Pd O Sr O O Sr Pd O Sr O O Sr Pd O Sr O O Sr Pd O Sr O O Sr Pd O Sr O O Sr Pd O Sr O O Sr Pd O Sr O O Sr Pd O Sr O O Sr Pd O Sr O O Sr Pd O Sr O O Sr Pd O Sr O O Sr Pd O Sr O O Sr Pd O Sr O O Sr Pd O Sr O O Sr Pd O Sr O O Sr Pd O Sr O O Sr Pd O Sr O O Sr Pd O Sr O O Sr Pd O Sr O O Sr Pd O Sr O O Sr Pd O Sr O O Sr Pd O Sr O O Sr Pd O Sr O O Sr Pd O Sr O La La La La La La La La La La La La La La La La La La La La La La La La La La La La La La La La La La La", "substrate_atoms": 168, "positions_from_the_learned_potential_A": [[-8.79, 13.97, 7.28], [-7.04, 11.98, 7.41], [-8.79, 13.97, 9.31], [-12.32, 11.98, 9.23], [3.52, 3.99, 11.18], [-8.79, 13.97, 11.36], [-10.56, 15.97, 13.64], [-8.8, 13.97, 13.81], [-10.56, 15.97, 15.69], [-10.56, 13.97, 15.69], [-8.8, 13.97, 17.57], [-10.56, 15.97, 17.74], [-8.8, 13.97, 20.03], [-7.04, 11.98, 20.2], [-8.8, 13.97, 22.08], [-12.31, 11.98, 22.08], [-10.56, 15.97, 23.96], [-8.8, 13.97, 24.13], [-10.59, 11.96, 26.47], [-8.82, 13.97, 26.56], [-10.63, 11.94, 28.52], [-10.58, 13.95, 28.51], [-8.82, 13.9, 30.18], [-7.06, 11.93, 30.6], [-5.28, 9.98, 7.28], [-3.52, 7.98, 7.41], [-5.28, 9.98, 9.31], [-8.8, 7.98, 9.23], [-7.04, 11.98, 11.18], [-5.28, 9.98, 11.36], [-7.04, 11.98, 13.64], [-5.28, 9.98, 13.81], [-7.04, 11.98, 15.69], [-7.04, 9.98, 15.69], [-5.28, 9.98, 17.57], [-7.04, 11.98, 17.74], [-5.28, 9.98, 20.03], [-3.52, 7.98, 20.2], [-5.28, 9.98, 22.08], [-8.8, 7.98, 22.08], [-7.04, 11.98, 23.96], [-5.28, 9.98, 24.13], [-7.06, 7.98, 26.42], [-5.26, 9.98, 26.54], [-7.08, 7.97, 28.44], [-6.96, 9.96, 28.5], [-5.22, 9.98, 30.17], [-3.48, 8.02, 30.61], [-8.79, 9.98, 7.28], [-7.04, 7.98, 7.41], [-8.79, 9.98, 9.31], [-8.8, 11.98, 9.23], [-10.56, 11.98, 11.18], [-8.79, 9.98, 11.36], [-10.56, 11.98, 13.64], [-8.8, 9.98, 13.81], [-10.56, 11.98, 15.69], [-10.56, 9.98, 15.69], [-8.8, 9.98, 17.57], [-10.56, 11.98, 17.74], [-8.8, 9.98, 20.03], [-7.04, 7.98, 20.2], [-8.8, 9.98, 22.08], [-8.8, 11.98, 22.08], [-10.56, 11.98, 23.96], [-8.8, 9.98, 24.13], [-7.07, 11.97, 26.43], [-8.8, 9.98, 26.55], [-7.1, 11.95, 28.46], [-10.49, 9.95, 28.49], [-8.81, 9.98, 30.24], [-7.03, 7.98, 30.57], [-1.76, 5.99, 7.28], [-0.0, 3.99, 7.41], [-1.76, 5.99, 9.31], [-1.77, 7.98, 9.23], [-3.52, 7.98, 11.18], [-1.76, 5.99, 11.36], [-3.52, 7.98, 13.64], [-1.76, 5.99, 13.81], [-3.52, 7.98, 15.69], [-3.52, 5.99, 15.69], [-1.76, 5.99, 17.57], [-3.52, 7.98, 17.74], [-1.76, 5.99, 20.03], [-0.0, 3.99, 20.2], [-1.76, 5.99, 22.08], [-1.76, 7.98, 22.08], [-3.52, 7.98, 23.96], [-1.76, 5.99, 24.13], [-3.51, 4.0, 26.47], [-1.7, 5.99, 26.56], [-3.48, 4.02, 28.52], [-3.36, 6.02, 28.5], [-1.63, 6.07, 30.2], [0.06, 4.12, 30.65], [-5.28, 5.99, 7.28], [-3.52, 3.99, 7.41], [-5.28, 5.99, 9.31], [-5.28, 7.98, 9.23], [-7.04, 7.98, 11.18], [-5.28, 5.99, 11.36], [-7.04, 7.98, 13.64], [-5.28, 5.99, 13.81], [-7.04, 7.98, 15.69], [-7.04, 5.99, 15.69], [-5.28, 5.99, 17.57], [-7.04, 7.98, 17.74], [-5.28, 5.99, 20.03], [-3.52, 3.99, 20.2], [-5.28, 5.99, 22.08], [-5.28, 7.98, 22.08], [-7.04, 7.98, 23.96], [-5.28, 5.99, 24.13], [-3.52, 8.0, 26.44], [-5.23, 5.99, 26.55], [-3.53, 8.01, 28.47], [-6.85, 6.0, 28.51], [-5.14, 5.99, 30.25], [-3.42, 4.05, 30.75], [-12.31, 13.97, 7.28], [-10.56, 11.98, 7.41], [-12.31, 13.97, 9.31], [1.75, 3.99, 9.23], [-0.0, 3.99, 11.18], [-12.31, 13.97, 11.36], [0.0, 3.99, 13.64], [1.76, 2.0, 13.81], [0.0, 3.99, 15.69], [0.0, 2.0, 15.69], [-12.31, 13.97, 17.57], [0.0, 3.99, 17.74], [-12.31, 13.97, 20.03], [-10.56, 11.98, 20.2], [-12.31, 13.97, 22.08], [1.76, 3.99, 22.08], [0.0, 3.99, 23.96], [-12.31, 13.97, 24.13], [3.5, 4.0, 26.46], [-12.31, 13.97, 26.58], [3.48, 3.98, 28.51], [0.08, 2.01, 28.54], [-12.35, 13.89, 30.3], [-10.62, 11.92, 30.74], [-1.76, 2.0, 7.28], [3.52, 3.99, 7.41], [-1.76, 1.99, 9.31], [-1.77, 3.99, 9.23], [-3.52, 3.99, 11.18], [-1.76, 1.99, 11.36], [-3.52, 3.99, 13.64], [-1.76, 2.0, 13.81], [-3.52, 3.99, 15.69], [0.0, 5.99, 15.69], [-1.76, 2.0, 17.57], [-3.52, 3.99, 17.74], [-1.76, 2.0, 20.03], [-0.0, 0.0, 20.2], [-1.76, 2.0, 22.08], [-1.76, 3.99, 22.08], [-3.52, 3.99, 23.96], [-1.76, 2.0, 24.13], [0.01, 4.01, 26.46], [-1.71, 2.0, 26.58], [0.03, 4.03, 28.51], [0.22, 6.03, 28.54], [-1.61, 2.08, 30.31], [-10.57, 15.85, 30.65], [-2.38, 7.52, 43.12], [-5.55, 6.73, 41.53], [-2.37, 7.55, 39.69], [-5.55, 6.75, 37.84], [-2.26, 7.13, 35.89], [-5.36, 6.33, 34.82], [-3.3, 7.97, 32.89], [-5.2, 9.91, 43.12], [-8.36, 9.13, 41.53], [-5.19, 9.94, 39.69], [-8.37, 9.15, 37.84], [-5.22, 9.97, 35.78], [-8.62, 9.62, 34.83], [-6.99, 7.98, 32.8], [-8.01, 12.31, 43.12], [-11.18, 11.52, 41.53], [-8.0, 12.34, 39.69], [-11.18, 11.54, 37.84], [-8.2, 12.81, 35.88], [-10.8, 11.81, 33.11], [-7.17, 11.98, 32.88], [-10.83, 14.7, 43.12], [0.08, 1.94, 41.53], [-10.82, 14.73, 39.69], [0.08, 1.96, 37.84], [-10.84, 14.75, 35.91], [0.02, 2.0, 34.54], [-10.6, 15.41, 32.92], [0.43, 5.12, 43.12], [-2.73, 4.33, 41.53], [0.44, 5.15, 39.69], [-2.74, 4.36, 37.84], [0.4, 5.18, 35.92], [-3.19, 4.14, 33.12], [0.14, 4.55, 32.92]], "relaxed_positions_A": [[-8.79, 13.97, 7.28], [-7.04, 11.98, 7.41], [-8.79, 13.97, 9.31], [-12.32, 11.98, 9.23], [3.52, 3.99, 11.18], [-8.79, 13.97, 11.36], [-10.56, 15.97, 13.64], [-8.8, 13.97, 13.81], [-10.56, 15.97, 15.69], [-10.56, 13.97, 15.69], [-8.8, 13.97, 17.57], [-10.56, 15.97, 17.74], [-8.8, 13.97, 20.03], [-7.04, 11.98, 20.2], [-8.8, 13.97, 22.08], [-12.31, 11.98, 22.08], [-10.56, 15.97, 23.96], [-8.8, 13.97, 24.13], [-10.57, 11.97, 26.43], [-8.82, 13.97, 26.58], [-10.59, 11.96, 28.53], [-10.59, 13.97, 28.53], [-8.82, 13.91, 30.21], [-7.05, 11.94, 30.69], [-5.28, 9.98, 7.28], [-3.52, 7.98, 7.41], [-5.28, 9.98, 9.31], [-8.8, 7.98, 9.23], [-7.04, 11.98, 11.18], [-5.28, 9.98, 11.36], [-7.04, 11.98, 13.64], [-5.28, 9.98, 13.81], [-7.04, 11.98, 15.69], [-7.04, 9.98, 15.69], [-5.28, 9.98, 17.57], [-7.04, 11.98, 17.74], [-5.28, 9.98, 20.03], [-3.52, 7.98, 20.2], [-5.28, 9.98, 22.08], [-8.8, 7.98, 22.08], [-7.04, 11.98, 23.96], [-5.28, 9.98, 24.13], [-7.04, 7.98, 26.41], [-5.27, 9.98, 26.55], [-7.04, 7.98, 28.45], [-7.05, 9.97, 28.48], [-5.27, 9.98, 30.15], [-3.49, 8.02, 30.68], [-8.79, 9.98, 7.28], [-7.04, 7.98, 7.41], [-8.79, 9.98, 9.31], [-8.8, 11.98, 9.23], [-10.56, 11.98, 11.18], [-8.79, 9.98, 11.36], [-10.56, 11.98, 13.64], [-8.8, 9.98, 13.81], [-10.56, 11.98, 15.69], [-10.56, 9.98, 15.69], [-8.8, 9.98, 17.57], [-10.56, 11.98, 17.74], [-8.8, 9.98, 20.03], [-7.04, 7.98, 20.2], [-8.8, 9.98, 22.08], [-8.8, 11.98, 22.08], [-10.56, 11.98, 23.96], [-8.8, 9.98, 24.13], [-7.04, 11.98, 26.42], [-8.82, 9.99, 26.56], [-7.05, 11.97, 28.48], [-10.59, 9.96, 28.51], [-8.82, 9.97, 30.2], [-7.03, 7.98, 30.62], [-1.76, 5.99, 7.28], [-0.0, 3.99, 7.41], [-1.76, 5.99, 9.31], [-1.77, 7.98, 9.23], [-3.52, 7.98, 11.18], [-1.76, 5.99, 11.36], [-3.52, 7.98, 13.64], [-1.76, 5.99, 13.81], [-3.52, 7.98, 15.69], [-3.52, 5.99, 15.69], [-1.76, 5.99, 17.57], [-3.52, 7.98, 17.74], [-1.76, 5.99, 20.03], [0.0, 3.99, 20.2], [-1.76, 5.99, 22.08], [-1.76, 7.98, 22.08], [-3.52, 7.98, 23.96], [-1.76, 5.99, 24.13], [-3.5, 4.0, 26.43], [-1.73, 5.99, 26.58], [-3.48, 4.01, 28.53], [-3.47, 6.01, 28.5], [-1.72, 6.05, 30.21], [0.06, 4.12, 30.73], [-5.28, 5.99, 7.28], [-3.52, 3.99, 7.41], [-5.28, 5.99, 9.31], [-5.28, 7.98, 9.23], [-7.04, 7.98, 11.18], [-5.28, 5.99, 11.36], [-7.04, 7.98, 13.64], [-5.28, 5.99, 13.81], [-7.04, 7.98, 15.69], [-7.04, 5.99, 15.69], [-5.28, 5.99, 17.57], [-7.04, 7.98, 17.74], [-5.28, 5.99, 20.03], [-3.52, 3.99, 20.2], [-5.28, 5.99, 22.08], [-5.28, 7.98, 22.08], [-7.04, 7.98, 23.96], [-5.28, 5.99, 24.13], [-3.51, 7.98, 26.42], [-5.25, 5.98, 26.56], [-3.5, 8.0, 28.48], [-7.0, 6.0, 28.48], [-5.23, 5.99, 30.2], [-3.45, 4.04, 30.94], [-12.31, 13.97, 7.28], [-10.56, 11.98, 7.41], [-12.31, 13.97, 9.31], [1.75, 3.99, 9.23], [-0.0, 3.99, 11.18], [-12.31, 13.97, 11.36], [0.0, 3.99, 13.64], [1.76, 2.0, 13.81], [0.0, 3.99, 15.69], [0.0, 2.0, 15.69], [-12.31, 13.97, 17.57], [0.0, 3.99, 17.74], [-12.31, 13.97, 20.03], [-10.56, 11.98, 20.2], [-12.31, 13.97, 22.08], [1.76, 3.99, 22.08], [0.0, 3.99, 23.96], [-12.31, 13.97, 24.13], [3.51, 3.99, 26.45], [-12.32, 13.96, 26.58], [3.48, 3.98, 28.52], [0.01, 2.0, 28.54], [-12.36, 13.89, 30.25], [-10.61, 11.92, 30.94], [-1.76, 2.0, 7.28], [3.52, 3.99, 7.41], [-1.76, 1.99, 9.31], [-1.77, 3.99, 9.23], [-3.52, 3.99, 11.18], [-1.76, 1.99, 11.36], [-3.52, 3.99, 13.64], [-1.76, 2.0, 13.81], [-3.52, 3.99, 15.69], [0.0, 5.99, 15.69], [-1.76, 2.0, 17.57], [-3.52, 3.99, 17.74], [-1.76, 2.0, 20.03], [0.0, 0.0, 20.2], [-1.76, 2.0, 22.08], [-1.76, 3.99, 22.08], [-3.52, 3.99, 23.96], [-1.76, 2.0, 24.13], [0.01, 3.99, 26.45], [-1.74, 2.01, 26.58], [0.04, 4.01, 28.52], [0.06, 6.0, 28.52], [-1.7, 2.08, 30.25], [-10.6, 15.85, 30.73], [-2.43, 7.52, 43.52], [-5.59, 6.73, 41.92], [-2.42, 7.55, 40.08], [-5.6, 6.75, 38.24], [-2.33, 7.15, 36.17], [-5.42, 6.36, 35.05], [-3.44, 8.05, 32.94], [-5.24, 9.91, 43.52], [-8.41, 9.13, 41.92], [-5.24, 9.94, 40.08], [-8.41, 9.15, 38.24], [-5.26, 9.96, 36.0], [-8.62, 9.6, 35.06], [-7.03, 7.98, 32.87], [-8.06, 12.31, 43.52], [-11.22, 11.52, 41.92], [-8.05, 12.34, 40.08], [-11.23, 11.55, 38.24], [-8.17, 12.78, 36.19], [-10.71, 11.82, 33.19], [-7.09, 11.9, 32.94], [-10.87, 14.71, 43.52], [0.04, 1.94, 41.92], [-10.86, 14.74, 40.08], [0.03, 1.96, 38.24], [-11.09, 14.58, 36.39], [-0.05, 2.0, 34.89], [-10.65, 15.61, 32.95], [0.39, 5.12, 43.52], [-2.78, 4.34, 41.92], [0.39, 5.15, 40.08], [-2.79, 4.36, 38.24], [0.59, 5.32, 36.41], [-3.35, 4.15, 33.19], [0.1, 4.37, 32.94]], "largest_force_eV_per_A": 0.066}, "notes_on_the_results": {"warnings": ["The Fermi level has reached r²SCAN's own conduction band, whose carriers hold it back, so the barriers are less sure. The edges are read just behind the relaxed atoms.", "The interface has rearranged, moving an atom of La in La by 2.7 Å. The work includes that, and another search could end elsewhere."]}, "run_times": ["structure search with the learned potential PET-MAD and D3 (203 atoms): 599 s on 16 vCPUs (AMD EPYC).", "r²SCAN+rVV10 potentials and edges of a bulk crystal in our DFT code (6 atoms): 5 s on 16 vCPUs (AMD EPYC).", "HSE06 band edges of a bulk crystal in our DFT code (6 atoms): 12 s on 16 vCPUs (AMD EPYC).", "r²SCAN+rVV10 relaxation of a slab in our DFT code, 2 runs (168 to 203 atoms): 434 to 3,351 s each on 16 vCPUs (AMD EPYC).", "r²SCAN+rVV10 single point of a slab in our DFT code (203 atoms): 392 s on 60 vCPUs (AMD EPYC).", "r²SCAN+rVV10 single point of a slab in our DFT code (168 atoms): 236 s on 16 vCPUs (AMD EPYC).", "r²SCAN+rVV10 relaxation of a slab in our DFT code (35 atoms): 493 s on 16 vCPUs (AMD EPYC).", "r²SCAN+rVV10 single point of a slab in our DFT code (35 atoms): 114 s on 16 vCPUs (AMD EPYC)."]}